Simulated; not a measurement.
{"formula": "FrLiPbO3", "space_group": "P2_1/m", "property": "Bader charges", "method": {"name": "r²SCAN, with Bader's analysis of the density", "program": "our DFT code", "known_error": "In our tests on over 100 crystals, our DFT code's and VASP's mean charges of an element differed by 0.01 e in the median, and by about 0.3 e at most, in perchlorates, where our DFT code's match a calculation with all the electrons."}, "notes": ["Sites are numbered by element in the order of the structure's list, and are given only where an element's atoms differ by 0.05 e or more.", "A Bader charge is not an oxidation state: in a salt it's usually smaller, and in an alloy it also counts how the atoms share the space.", "Our own script averages the atoms' charges, and gives any maximum of the density on a bond between two like atoms of a non-metal or metalloid to those atoms.", "The values leave out spin–orbit coupling.", "The remaining notes are on the crystal's structure and ground state.", "Nearly all the compounds of Fr from which the hull is built are copies of like elements' compounds, so a missing competing phase is likelier than usual.", "The gap in r²SCAN is typically 20 to 30% too narrow, by our tests."], "values": {"mean_charges_e": {"Fr": 0.86, "Li": 0.88, "Pb": 2.0, "O": -1.25}, "charges_of_unlike_sites_e": {"O1": -1.25, "O2": -1.15, "O3": -1.35}, "mean_basin_volumes_Å3": {"Fr": 37.8, "Li": 2.9, "Pb": 15.1, "O": 16.6}}, "structure": {"cell": {"a": 7.892, "b": 3.549, "c": 8.249, "beta": 113.99}, "sites": [["Fr", "2e", 0.2311, 0.25, 0.2711], ["Li", "2e", 0.0789, 0.25, 0.5948], ["Pb", "2e", 0.6851, 0.25, 0.1469], ["O", "2e", 0.1443, 0.25, 0.8553], ["O", "2e", 0.5154, 0.25, 0.865], ["O", "2e", 0.8247, 0.25, 0.4239]], "relaxed_in": "r²SCAN", "starting_structure": "a guess, made by putting other elements into another crystal's structure, with its cell estimated from like compounds, by learned potentials and a fit to DFT's volumes"}, "ground_state": {"method": "r²SCAN", "program": "our DFT code", "energy_above_hull_meV_per_atom": 12, "magnetic_order": "none"}, "run_times": {"this_property": ["Our DFT code, r²SCAN single point with Bader charges (12 atoms, 168 k-points): 24 s on 4 vCPUs (Intel Xeon)."]}}